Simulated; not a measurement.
{"series": "Single impacts of F on bare Si(100), with buckled dimers (p(2×2)), along the normal, aimed at a point 0.1 Å from the highest Si atom", "what_changes": "the impact's energy", "about": "These values are gathered from the members' own records, and the series may have further members that aren't given here. A pair of members is compared in the methods that have both. The methods disagree on it if two put it in opposite orders, each by more than any stated margin, and it's otherwise too close to tell if one is within that margin. Signs are counted likewise. A percentage is null where the mean size is within the margin. Agreement between methods doesn't show that they're right.", "quantities": [{"quantity": "the share of its energy that the projectile takes away, in %", "methods_and_checks": ["Each value is from one trajectory of a neutral atom into a slab at rest, by Born–Oppenheimer dynamics in VASP in the functional that is named. It hasn't been checked against measurements. The periodic cells are small, which can change what leaves and the damage. Such cells were tested against much larger ones with Ar, on a learned potential. Where either cell lost an atom off its top, both lost as many in about 70%. The counts of broken bonds differed by 28% of their mean. Bonds are judged by distance."], "members": [{"member": "5 eV", "note": "In r²SCAN: The F stays, and once relaxed lies 0.6 Å above the host's top, bonded to 1 Si (1.62 Å). Nothing leaves within 324 fs. Once relaxed, atoms of the slab that have moved by over 1 Å: 1 Si (it began 1.4 Å beneath the host's top). The furthest move is 1.01 Å. Bonds between its remaining atoms that are broken: 1 Si–Si. New ones: 1 Si–Si (2.46 Å). Its own record lists a doubt.", "r²SCAN": 0.0}, {"member": "25 eV", "note": "In r²SCAN: The F is reflected, but lacks 0.82 eV along the normal to get away, and so would fall back and probably bond, which wasn't followed. Nothing else leaves within 346 fs. Once relaxed, atoms of the slab that have moved by over 1 Å: 3 Si (the deepest began 5.5 Å beneath the host's top), of which 2 took a like atom's place. The furthest move is 4.43 Å. Bonds between its remaining atoms that are broken: 6 Si–Si. New ones: 13 Si–Si (2.30 to 2.72 Å). Its own record lists a doubt.", "r²SCAN": 0.0}]}, {"quantity": "the projectile's greatest depth beneath the host's highest atom, in Å", "methods_and_checks": ["Each value is from one trajectory of a neutral atom into a slab at rest, by Born–Oppenheimer dynamics in VASP in the functional that is named. It hasn't been checked against measurements."], "members": [{"member": "5 eV", "note": "Its own record lists a doubt.", "r²SCAN": 0.33}, {"member": "25 eV", "note": "Its own record lists a doubt.", "r²SCAN": -0.91}]}, {"quantity": "the greatest kinetic energy of any of the slab's atoms, in eV", "methods_and_checks": ["Each value is from one trajectory of a neutral atom into a slab at rest, by Born–Oppenheimer dynamics in VASP in the functional that is named. It hasn't been checked against measurements."], "members": [{"member": "5 eV", "note": "Its own record lists a doubt.", "r²SCAN": 9.26}, {"member": "25 eV", "note": "Its own record lists a doubt.", "r²SCAN": 27.45}]}, {"quantity": "the potential energy at the step with the greatest force on the projectile, in eV", "methods_and_checks": ["Single points in VASP on structures from one r²SCAN trajectory for each member, counted from the slab at rest and the projectile far away. All the methods share those structures, and what an impact leaves is partly chance, so their agreement doesn't make a jump between members a trend. No such energy has been checked against a measurement."], "members": [{"member": "5 eV", "note": "Its own record lists a doubt.", "r²SCAN": 1.47, "r²SCAN+rVV10": 1.43, "PBEsol": 1.29, "RPBE": 2.24}, {"member": "25 eV", "note": "Its own record lists a doubt.", "r²SCAN": 12.98, "r²SCAN+rVV10": 12.94, "PBEsol": 12.9, "RPBE": 14.06}], "agreement": {"margin": 0.2, "all methods": {"on_each_member's_sign": {"agree": 2, "disagree": 0}, "on_each_pair's_order": {"agree": 1, "disagree": 0}}, "r²SCAN+rVV10 against r²SCAN": {"on_each_member's_sign": {"agree": 2, "disagree": 0}, "on_each_pair's_order": {"agree": 1, "disagree": 0}, "mean_difference": -0.04, "mean_absolute_difference_as_percent_of_the_mean_size": 0.6, "mean_absolute_difference_in_changes_between_members_as_percent_of_their_mean_size": 0.0}, "PBEsol against r²SCAN": {"on_each_member's_sign": {"agree": 2, "disagree": 0}, "on_each_pair's_order": {"agree": 1, "disagree": 0}, "mean_difference": -0.13, "mean_absolute_difference_as_percent_of_the_mean_size": 1.8, "mean_absolute_difference_in_changes_between_members_as_percent_of_their_mean_size": 0.9}, "RPBE against r²SCAN": {"on_each_member's_sign": {"agree": 2, "disagree": 0}, "on_each_pair's_order": {"agree": 1, "disagree": 0}, "mean_difference": 0.925, "mean_absolute_difference_as_percent_of_the_mean_size": 12.8, "mean_absolute_difference_in_changes_between_members_as_percent_of_their_mean_size": 2.7}}}]}